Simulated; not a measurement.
{"subject": "a clean grain boundary", "material": "Si (diamond)", "boundary": "Σ17 (334)[1-10] symmetric tilt boundary", "method": "Plane-wave PAW DFT in our DFT code, at 0 K, without vibrations or spin–orbit coupling. The cell is a periodic bicrystal of 312 atoms, with two equivalent boundaries about 18 Å apart. r²SCAN relaxed its atoms (to 0.01 eV/Å, from a shaken start in place of the program's test for saddles) and its third vector, with the other two held at r²SCAN's bulk lattice. The boundary's energy is the bicrystal's excess over the perfect crystal, on the same k-points in the plane. The work of separation is the energy to part one boundary into two faces in the same repeat, so it has no plastic work and no larger reconstruction. The faces are as the cut leaves them, and may keep part of the boundary. r²SCAN relaxed the faces on a coarser mesh, and their energy is on the bicrystal's. The values in HSE06 and PBEsol are single points on r²SCAN's structures, scaled evenly to each method's own bulk volume. The bicrystal's mesh has 3 k-points, a Gaussian smearing of 0.01 eV is extrapolated to none, and the smooth cutoff's middle is 450 eV in r²SCAN, 300 eV in HSE06 and 450 eV in PBEsol. The search for lower electronic states was on for these energies.", "search": "Potentials only proposed the structures. 9,337 trials, many with annealing, varied the grains' slide and the boundary's number of atoms, in repeats of up to 2 coincidence cells. Most ran on Tersoff's and Kumagai's potentials for silicon, scaled to this lattice, and the learned potential PET-MAD ranked the best. The first two searches, which were independent, ended on the same energy. r²SCAN relaxed 7 candidates, and this is the lowest that ended soundly, or the simplest within 0.003 J/m² plus 0.7% of it. The cut is the weakest that the potential found among 135 flat and wavy ones, with the two weakest compared in r²SCAN.", "lab_check": "Our energies of semiconductors' boundaries have no lab check, as we found no usable measurement in Si or Ge.", "our_tests": "These are of samples from all our crystals. Of 62 boundaries searched again, about three times as long and from other seeds, 4 fell by 3 to 5% in energy and no other by over 1%. In 30, grains 1.7 times as thick changed the energy by 1.3% on average (at most 6.5%), and the excess volume by 0.03 Å (10% of its mean). Relaxing 13 again, with no symmetry and the program's own tolerances and test for saddles, left 12 within 0.5%, while one grain of the other transformed. On six, VASP's r²SCAN was within 3% of our DFT code's in the work of separation, and in the energy within 4%, or 0.003 J/m² for a twin of 0.02.", "doubts": ["Its work of separation is an upper bound, as a larger repeat or a further search may find a weaker cut.", "Some of these results are doubtful; see the notes after them."], "geometry": {"relation": "The upper grain is the lower one turned by 180° about the boundary's normal.", "disorientation_deg": 61.9, "lower_grain's_directions": {"x": "[1-10]", "y": "[22-3]"}, "r²SCAN_lattice_constants_A": [5.444, 5.444, 5.444], "in_series": ["symmetric tilt about [1-10], at 93.4° (the tilt angle, which is 0° on (001))"]}, "boundary_energy_J_m2": {"r²SCAN": 0.527, "HSE06": 0.509, "PBEsol": 0.441}, "work_of_separation_J_m2": {"r²SCAN": 2.7, "HSE06": 2.78, "PBEsol": 2.7}, "agreement": "The methods agree on the sign of the boundary's energy, and span 16% of r²SCAN's value. The methods agree on the sign of the work of separation, and span 3% of r²SCAN's value.", "r²SCAN_plain_faces": {"about": "r²SCAN relaxed the perfect crystal's slab, 14 Å thick or more and in its smallest repeat, at the flat cut on this plane that the potential found weakest. Where the grains' planes differ, it's the mean of their two slabs. The work to those faces is the work of that cleaving less the boundary's energy.", "work_of_cleaving_the_perfect_crystal_J_m2": 3.1, "work_of_separation_to_those_faces_J_m2": 2.57}, "r²SCAN_form": {"about": "A bond joins atoms within 2.95 Å. An atom is disturbed if its nearest shells, of twelve or more atoms, lie, as a root mean square, over a tenth of the shortest bond from their places in either grain. A hole's radius is the distance from its middle to the nearest nucleus. Counts are for one boundary.", "excess_volume_A3_per_A2": 0.29, "repeat_in_coincidence_cells": 2, "repeat's_area_A2": 172.8, "the_boundary's_plane_is": "no mirror or glide plane", "disturbed_atoms_per_nm2": 44.0, "net_bonds_missing_per_nm2": 0.0, "bonds_cut_in_separation_per_nm2": 8.1, "shortest_distances_A": {"bicrystal": {"Si–Si": 2.27}, "bulk": {"Si–Si": 2.36}}, "roomiest_hole's_radius_A": {"bicrystal": 2.89, "bulk": 2.36}}, "r²SCAN_sites": {"about": "The 12 most disturbed of the boundary's unlike sites, and then the bulk's.", "columns": ["element", "height_over_the_boundary_A", "in_each_repeat", "bonds", "shortest_bond_A", "mean_bond_A", "voronoi_volume_A3"], "rows": [["Si", 0.32, 2, 4, 2.35, 2.38, 22.5], ["Si", -0.97, 1, 4, 2.37, 2.38, 21.3], ["Si", -0.96, 2, 4, 2.33, 2.37, 21.0], ["Si", 0.72, 2, 4, 2.33, 2.35, 20.7], ["Si", -0.96, 1, 4, 2.39, 2.41, 22.3], ["Si", -0.47, 1, 4, 2.3, 2.34, 19.1], ["Si", -0.47, 1, 4, 2.3, 2.34, 19.1], ["Si", 0.7, 1, 4, 2.41, 2.44, 23.6], ["Si", -1.57, 2, 4, 2.36, 2.4, 22.1], ["Si", 0.75, 1, 4, 2.37, 2.4, 21.9], ["Si", 1.83, 2, 4, 2.32, 2.36, 20.2], ["Si", 0.72, 1, 4, 2.31, 2.34, 20.7], ["Si", "bulk", null, 4, 2.36, 2.36, 20.2]]}, "band_edges_eV": {"about": "The bicrystal's levels are of its sampled k-points alone, which can miss their extremes by tenths of an eV, and a level within about 0.05 eV of an edge can't be told from it. The grains' edges are the perfect crystal's, aligned by the potentials at the atoms in their middles, and where the grains differ, the edge nearer to midgap is taken, and their offset alone narrows the cell's gap. A level beyond its edge, or a gap wider than the crystal's, comes from that sampling or the thin grains, and means only that no level was found in the gap there.", "r²SCAN": {"gap": 0.98, "the_perfect_crystal's_gap": 0.8, "highest_filled_level_over_the_valence_edge": -0.11, "lowest_empty_level_over_the_conduction_edge": 0.07}, "HSE06": {"gap": 1.34, "the_perfect_crystal's_gap": 1.14, "highest_filled_level_over_the_valence_edge": -0.11, "lowest_empty_level_over_the_conduction_edge": 0.09}, "PBEsol": {"gap": 0.67, "the_perfect_crystal's_gap": 0.5, "highest_filled_level_over_the_valence_edge": -0.11, "lowest_empty_level_over_the_conduction_edge": 0.06}}, "r²SCAN_other_forms": [{"repeat_in_coincidence_cells": 2, "boundary_energy_J_m2": 0.534, "excess_volume_A3_per_A2": 0.22}, {"repeat_in_coincidence_cells": 2, "boundary_energy_J_m2": 0.586, "excess_volume_A3_per_A2": 0.14}], "r²SCAN_structure": {"about": "The relaxed bicrystal, in Cartesian Å. One boundary lies at z = 18.49, and the other at about 0.", "cell": [[7.699, 0.0, 0.0], [0.0, 22.447, 0.0], [0.0, 0.0, 36.988]], "atoms": ["Si 5.67 13.85 0.32", "Si 2.03 13.85 0.32", "Si 0.00 15.08 0.70", "Si 3.85 21.29 0.71", "Si 5.78 19.93 0.72", "Si 1.92 19.93 0.72", "Si 0.00 21.30 0.72", "Si 3.85 15.31 0.75", "Si 1.99 9.99 1.18", "Si 5.71 9.99 1.18", "Si 3.85 6.59 1.20", "Si 0.00 6.71 1.20", "Si 5.07 12.15 1.83", "Si 2.63 12.15 1.83", "Si 0.00 8.98 1.98", "Si 5.79 3.21 1.98", "Si 1.91 3.21 1.98", "Si 3.85 8.81 1.99", "Si 1.91 5.60 2.17", "Si 5.79 5.60 2.17", "Si 3.85 22.37 2.80", "Si 0.00 22.36 2.81", "Si 5.78 19.23 2.97", "Si 1.92 19.23 2.97", "Si 3.85 2.28 2.98", "Si 0.00 2.27 2.99", "Si 0.00 15.75 3.12", "Si 3.85 15.83 3.16", "Si 0.00 18.09 3.73", "Si 1.92 21.45 3.74", "Si 5.77 21.45 3.74", "Si 3.85 18.13 3.76", "Si 5.71 12.55 4.02", "Si 1.99 12.55 4.02", "Si 5.77 14.89 4.22", "Si 1.93 14.89 4.22", "Si 0.00 9.22 4.33", "Si 3.85 9.21 4.34", "Si 1.92 5.93 4.59", "Si 5.78 5.93 4.59", "Si 0.00 11.53 4.79", "Si 3.85 11.50 4.98", "Si 5.78 8.21 5.25", "Si 1.92 8.21 5.25", "Si 3.85 2.63 5.29", "Si 0.00 2.63 5.30", "Si 3.85 4.97 5.59", "Si 0.00 4.97 5.60", "Si 5.77 21.79 5.99", "Si 1.92 21.79 5.99", "Si 0.00 18.42 6.13", "Si 3.85 18.44 6.15", "Si 5.77 1.67 6.26", "Si 1.93 1.67 6.26", "Si 1.93 15.19 6.59", "Si 5.77 15.19 6.59", "Si 0.00 20.72 6.75", "Si 3.85 20.73 6.76", "Si 1.93 17.47 7.12", "Si 5.77 17.47 7.12", "Si 0.00 11.86 7.13", "Si 3.85 11.83 7.28", "Si 0.00 14.18 7.53", "Si 3.85 14.17 7.54", "Si 5.78 8.55 7.62", "Si 1.92 8.55 7.62", "Si 3.85 5.31 7.95", "Si 0.00 5.30 7.97", "Si 1.89 10.86 8.13", "Si 5.81 10.86 8.13", "Si 5.77 2.00 8.56", "Si 1.93 2.00 8.56", "Si 3.85 7.58 8.57", "Si 0.00 7.58 8.58", "Si 5.77 4.33 8.92", "Si 1.93 4.33 8.92", "Si 0.00 21.07 9.04", "Si 3.85 21.08 9.05", "Si 0.00 0.96 9.44", "Si 3.85 0.97 9.44", "Si 5.77 17.79 9.48", "Si 1.93 17.79 9.48", "Si 0.00 14.49 9.88", "Si 3.85 14.48 9.89", "Si 1.93 20.11 9.95", "Si 5.77 20.11 9.95", "Si 0.00 16.77 10.41", "Si 3.85 16.77 10.41", "Si 5.81 11.20 10.47", "Si 1.89 11.20 10.47", "Si 5.78 13.53 10.87", "Si 1.92 13.53 10.87", "Si 3.85 7.91 10.93", "Si 0.00 7.90 10.95", "Si 1.93 4.65 11.25", "Si 5.77 4.65 11.25", "Si 3.85 10.23 11.35", "Si 0.00 10.21 11.48", "Si 0.00 1.30 11.75", "Si 3.85 1.30 11.76", "Si 5.77 6.91 11.90", "Si 1.93 6.91 11.90", "Si 0.00 3.63 12.12", "Si 3.85 3.62 12.13", "Si 5.77 20.46 12.24", "Si 1.93 20.46 12.24", "Si 1.92 0.34 12.70", "Si 5.77 0.34 12.70", "Si 0.00 17.08 12.76", "Si 3.85 17.08 12.76", "Si 0.00 19.40 13.04", "Si 3.85 19.40 13.05", "Si 1.92 13.87 13.23", "Si 5.78 13.87 13.23", "Si 3.85 10.56 13.68", "Si 5.78 16.17 13.81", "Si 1.92 16.17 13.81", "Si 0.00 10.54 13.85", "Si 3.85 12.91 14.16", "Si 0.00 12.89 14.18", "Si 1.94 7.20 14.28", "Si 5.76 7.20 14.28", "Si 0.00 3.96 14.43", "Si 3.85 3.94 14.44", "Si 1.98 9.53 14.69", "Si 5.72 9.53 14.69", "Si 5.77 0.69 15.04", "Si 1.93 0.69 15.04", "Si 0.00 6.19 15.20", "Si 3.85 6.17 15.21", "Si 0.00 19.75 15.30", "Si 3.85 19.72 15.31", "Si 1.92 3.03 15.42", "Si 5.78 3.03 15.42", "Si 0.00 22.02 15.76", "Si 3.85 22.01 15.76", "Si 5.79 16.56 16.22", "Si 1.91 16.56 16.22", "Si 1.91 18.92 16.38", "Si 5.79 18.92 16.38", "Si 3.85 13.37 16.50", "Si 0.00 13.20 16.52", "Si 5.08 9.94 16.92", "Si 2.62 9.94 16.92", "Si 3.85 15.64 17.22", "Si 0.00 15.53 17.23", "Si 2.00 12.21 17.35", "Si 5.70 12.21 17.35", "Si 3.85 5.48 17.53", "Si 0.00 5.58 17.53", "Si 5.79 4.14 17.54", "Si 1.91 4.14 17.54", "Si 0.00 21.62 18.02", "Si 3.85 21.62 18.02", "Si 1.92 20.27 18.35", "Si 5.78 20.27 18.35", "Si 5.67 8.60 18.81", "Si 2.03 8.60 18.81", "Si 0.00 7.37 19.19", "Si 3.85 1.16 19.21", "Si 5.78 2.51 19.22", "Si 1.92 2.51 19.22", "Si 0.00 1.15 19.22", "Si 3.85 7.14 19.24", "Si 5.71 12.46 19.67", "Si 1.99 12.46 19.67", "Si 3.85 15.86 19.69", "Si 0.00 15.74 19.69", "Si 2.63 10.30 20.32", "Si 5.07 10.30 20.32", "Si 0.00 13.46 20.47", "Si 1.91 19.24 20.48", "Si 5.79 19.24 20.48", "Si 3.85 13.64 20.48", "Si 5.79 16.85 20.66", "Si 1.91 16.85 20.66", "Si 3.85 0.08 21.29", "Si 0.00 0.08 21.30", "Si 1.92 3.22 21.47", "Si 5.78 3.22 21.47", "Si 3.85 20.17 21.47", "Si 0.00 20.18 21.49", "Si 0.00 6.69 21.62", "Si 3.85 6.62 21.66", "Si 0.00 4.36 22.22", "Si 5.77 1.00 22.23", "Si 1.92 1.00 22.23", "Si 3.85 4.31 22.26", "Si 1.99 9.90 22.51", "Si 5.71 9.90 22.51", "Si 1.93 7.56 22.72", "Si 5.77 7.56 22.72", "Si 0.00 13.23 22.82", "Si 3.85 13.24 22.83", "Si 5.78 16.52 23.08", "Si 1.92 16.52 23.08", "Si 0.00 10.92 23.28", "Si 3.85 10.95 23.47", "Si 1.92 14.23 23.75", "Si 5.78 14.23 23.75", "Si 3.85 19.81 23.79", "Si 0.00 19.81 23.80", "Si 3.85 17.48 24.08", "Si 0.00 17.48 24.09", "Si 1.92 0.66 24.48", "Si 5.77 0.66 24.48", "Si 0.00 4.03 24.62", "Si 3.85 4.01 24.64", "Si 1.93 20.77 24.75", "Si 5.77 20.77 24.75", "Si 5.77 7.26 25.08", "Si 1.93 7.26 25.08", "Si 0.00 1.73 25.24", "Si 3.85 1.72 25.26", "Si 5.77 4.97 25.62", "Si 1.93 4.97 25.62", "Si 0.00 10.59 25.62", "Si 3.85 10.62 25.77", "Si 0.00 8.27 26.02", "Si 3.85 8.28 26.04", "Si 1.92 13.89 26.11", "Si 5.78 13.89 26.11", "Si 3.85 17.14 26.45", "Si 0.00 17.14 26.46", "Si 5.81 11.59 26.63", "Si 1.89 11.59 26.63", "Si 1.93 20.44 27.06", "Si 5.77 20.44 27.06", "Si 3.85 14.86 27.06", "Si 0.00 14.87 27.08", "Si 1.93 18.12 27.41", "Si 5.77 18.12 27.41", "Si 0.00 1.37 27.53", "Si 3.85 1.37 27.54", "Si 0.00 21.49 27.93", "Si 3.85 21.48 27.94", "Si 1.93 4.66 27.98", "Si 5.77 4.66 27.98", "Si 0.00 7.96 28.37", "Si 3.85 7.96 28.39", "Si 5.77 2.34 28.44", "Si 1.93 2.34 28.44", "Si 0.00 5.68 28.90", "Si 3.85 5.68 28.91", "Si 1.89 11.25 28.97", "Si 5.81 11.25 28.97", "Si 1.92 8.92 29.36", "Si 5.78 8.92 29.36", "Si 3.85 14.54 29.43", "Si 0.00 14.54 29.45", "Si 5.77 17.80 29.74", "Si 1.93 17.80 29.74", "Si 3.85 12.21 29.85", "Si 0.00 12.24 29.98", "Si 0.00 21.15 30.25", "Si 3.85 21.14 30.25", "Si 1.93 15.53 30.39", "Si 5.77 15.53 30.39", "Si 0.00 18.82 30.61", "Si 3.85 18.82 30.63", "Si 1.93 1.99 30.73", "Si 5.77 1.99 30.73", "Si 5.77 22.11 31.20", "Si 1.92 22.11 31.20", "Si 0.00 5.36 31.25", "Si 3.85 5.37 31.26", "Si 0.00 3.05 31.54", "Si 3.85 3.05 31.54", "Si 5.78 8.57 31.72", "Si 1.92 8.57 31.72", "Si 3.85 11.88 32.17", "Si 1.92 6.28 32.30", "Si 5.78 6.28 32.30", "Si 0.00 11.91 32.34", "Si 3.85 9.54 32.66", "Si 0.00 9.56 32.68", "Si 5.76 15.24 32.77", "Si 1.94 15.24 32.77", "Si 0.00 18.49 32.92", "Si 3.85 18.50 32.93", "Si 5.72 12.92 33.18", "Si 1.98 12.92 33.18", "Si 1.93 21.76 33.53", "Si 5.77 21.76 33.53", "Si 0.00 16.25 33.69", "Si 3.85 16.28 33.70", "Si 0.00 2.70 33.79", "Si 3.85 2.72 33.80", "Si 5.78 19.42 33.92", "Si 1.92 19.42 33.92", "Si 0.00 0.42 34.25", "Si 3.85 0.43 34.25", "Si 1.91 5.89 34.71", "Si 5.79 5.89 34.71", "Si 5.79 3.52 34.88", "Si 1.91 3.52 34.88", "Si 3.85 9.08 34.99", "Si 0.00 9.25 35.02", "Si 2.62 12.51 35.42", "Si 5.08 12.51 35.42", "Si 3.85 6.81 35.71", "Si 0.00 6.92 35.72", "Si 5.70 10.23 35.84", "Si 2.00 10.23 35.84", "Si 3.85 16.96 36.02", "Si 0.00 16.86 36.03", "Si 1.91 18.31 36.03", "Si 5.79 18.31 36.03", "Si 0.00 0.83 36.52", "Si 3.85 0.83 36.52", "Si 5.78 2.18 36.85", "Si 1.92 2.18 36.85"]}, "notes_on_the_results": {"doubts": ["Few or none of the search's random starts led straight to this form, so a lower one may well exist.", "In r²SCAN, HSE06 and PBEsol the cleaved cell is spin-polarised."]}, "run_times": ["search for the boundary's low forms, on Tersoff's potential for silicon (in LAMMPS) and the learned potential PET-MAD, 2 runs: 2,459 to 3,269 s each on 16 vCPUs (AMD EPYC).", "search for the boundary's low forms, on Kumagai's potential for silicon (in LAMMPS) and the learned potential PET-MAD, 2 runs: 2,426 to 3,178 s each on 16 vCPUs (AMD EPYC).", "r²SCAN relaxation of the bulk, in our DFT code (2 atoms): 4 s on 16 vCPUs (AMD EPYC).", "r²SCAN relaxation of one form of the boundary, with single points of it and of the perfect crystal, in our DFT code, 7 runs (152 to 320 atoms): 12 to 16 s each on one H100.", "r²SCAN single points of the bicrystal and the perfect crystal, in our DFT code, 3 runs (312 atoms): 18 to 30 s each on one H100.", "search for the weakest cut, on the learned potential PET-MAD (312 atoms): 191 s on 16 vCPUs (Intel Xeon 6975P-C).", "r²SCAN relaxation and single point of the cleaved cell, in our DFT code, 2 runs (312 atoms): 458 to 476 s each on one H100.", "search for the weakest cut, by annealing on broken bonds and then on the learned potential PET-MAD (312 atoms): 733 s on 16 vCPUs (Intel Xeon Platinum 8259CL).", "HSE06 relaxation of the bulk, in our DFT code (2 atoms): 17 s on 16 vCPUs (AMD EPYC).", "HSE06 single points of the bicrystal and the perfect crystal, in our DFT code (312 atoms): 67 s on one H100.", "HSE06 single point of the cleaved cell, in our DFT code (312 atoms): 123 s on one H100.", "PBEsol relaxation of the bulk, in our DFT code (2 atoms): 4 s on 16 vCPUs (AMD EPYC).", "PBEsol single points of the bicrystal and the perfect crystal, in our DFT code (312 atoms): 16 s on one H100.", "PBEsol single point of the cleaved cell, in our DFT code (312 atoms): 55 s on one H100.", "search for the perfect crystal's weakest flat cut, on the learned potential PET-MAD (60 atoms): 31 s on 8 vCPUs (AMD EPYC).", "r²SCAN relaxation and single point of the cleaved cell, in our DFT code (60 atoms): 102 s on 16 vCPUs (AMD EPYC)."]}